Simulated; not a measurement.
{"formula": "Ca2Ru3RhSi4", "space_group": "P-4m2", "property": "orbital make-up of the electronic states", "method": {"name": "r²SCAN, with Löwdin's projections of the states", "program": "our DFT code", "known_error": "In our tests on 61 crystals, our DFT code and VASP agreed within 0.05 eV on a centre and 1 point on a share nine times in ten, but another choice of orbitals often changes a share by 10 to 60% of itself, and typically moves a centre by 0.1 eV, or by 0.3 for an early metal's d and 0.7 for a metal's p."}, "notes": ["Our DFT code projects the states on free atoms' orbitals, made orthogonal by Löwdin's method, and our own script averages over energy, so counts and shares are approximate.", "A shell's centre is the mean energy of the middle 80% of its filled states, over all its element's atoms, and its marks are the means around their 10% and 90% points. Its count includes its share of the bonds, so a formally empty shell has one too.", "Energies are from the Fermi level, and states are counted down to −12 eV, or −17 for Si 3p. A shell may have gaps between its marks, so its centre is a mean and needn't be a level. Weight in a distant band can pull a mark far out, and the centre too.", "Densities of states are of both spins, and are converged to about 5%, except beside narrow peaks and in dips. Those at the Fermi level are averaged over about 0.1 eV, so beside a steep edge they take in its tail.", "The rest of the states lies in shells that aren't named, such as most elements' outer s, or in no orbital, as between the atoms. Most metals' empty p shells aren't projected on, so their neighbours' counts and shares take in part of that weight.", "The empty d shell of Ca is projected on for the shares, and not for the counts.", "The d shell of Ca is wide enough to take in part of the neighbours' states, so its weight at the Fermi level can be too high."], "values": {"filled_shells": {"Ru 4d": {"electrons_per_atom": 7.7, "centre_eV": -2.49, "lower_mark_eV": -5.0, "upper_mark_eV": -0.9}, "Rh 4d": {"electrons_per_atom": 8.5, "centre_eV": -3.23, "lower_mark_eV": -5.3, "upper_mark_eV": -1.5}, "Si 3p": {"electrons_per_atom": 2.9, "centre_eV": -3.56, "lower_mark_eV": -5.9, "upper_mark_eV": -1.3}}, "states_at_the_fermi_level_per_eV_per_atom": 0.45, "mean_states_per_eV_per_atom_in_ranges_from_the_fermi_level": {"−1.5 to 0 eV": 0.64, "−0.3 to 0 eV": 0.37, "0 to 0.3 eV": 0.48, "0 to 1.5 eV": 0.4}, "shares_at_the_fermi_level_percent": {"Ru 4d": 40, "Si 3p": 21, "Ca 3d": 18, "Rh 4d": 6, "the rest": 15}, "states_at_the_fermi_level_per_eV_per_atom_of_its_element": {"Ca 3d": 0.4, "Ru 4d": 0.6, "Rh 4d": 0.26, "Si 3p": 0.24}}, "structure": {"cell": {"a": 4.165, "c": 9.682}, "sites": [["Ca", "2g", 0, 0.5, 0.2481], ["Ru", "1a", 0, 0, 0], ["Ru", "1b", 0.5, 0.5, 0], ["Ru", "1c", 0.5, 0.5, 0.5], ["Rh", "1d", 0, 0, 0.5], ["Si", "2g", 0, 0.5, 0.6176], ["Si", "2g", 0, 0.5, 0.8858]], "relaxed_in": "r²SCAN", "starting_structure": "a guess, made by putting other elements into another crystal's structure, and relaxing or resizing it with learned potentials"}, "ground_state": {"method": "r²SCAN", "program": "our DFT code", "energy_above_hull_meV_per_atom": 3, "magnetic_order": "none"}, "notes_on_the_results": {"notes": ["Within 1.5 eV of the Fermi level the density of states, per eV and atom and averaged over about 0.1 eV, is highest (1.25) at −1.30 eV. Within 1.5 eV of the Fermi level it is lowest (0.29) at +0.70 eV."]}, "run_times": {"this_property": ["Our DFT code, r²SCAN single point with density of states, 2 runs (10 atoms, 324 k-points, 1,792-point k-mesh for the density of states): 26 s each on 16 vCPUs (AMD EPYC).", "Of these, the runs added for the analysis of the shells (methods run: r²SCAN) used 6.9 vCPU-minutes.", "Of these, the runs added for the analysis of the Fermi level (methods run: r²SCAN) used 6.9 vCPU-minutes.", "A calculation may also rest on runs that weren't added for it."]}}